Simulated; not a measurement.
{"series": "Wet etching by H₃PO₄ with H₃O⁺, with 3 further water molecules: SiF₃ bound to N", "what_changes": "the group that leaves", "about": "These values are gathered from the members' own records, and the series may have further members that aren't given here. A pair of members is compared in the methods that have both. The methods disagree on it if two put it in opposite orders, each by more than any stated margin, and it's otherwise too close to tell if one is within that margin. Signs are counted likewise. A percentage is null where the mean size is within the margin. Agreement between methods doesn't show that they're right.", "quantities": [{"quantity": "the free-energy barrier at 25 °C, in kJ/mol, as the largest rise from the separate reactants, their complex or an intermediate", "methods_and_checks": ["Each cluster is a free molecule, whose name gives the bond that breaks after a dash, or as atoms 1 and 2 of its SMILES, and one step's rate isn't a film's etch rate. The functionals' values are def2-TZVPD single points by PySCF 2.15.1, in SMD water unless another continuum is named, on B3LYP-D4's structures, which a learned potential proposed, and with B3LYP-D4's vibrations. Any CCSD(T) is Psi4 1.11's DLPNO, with MP2's correction to the basis limit and ωB97M-V's solvation. The separate reactants are the cluster alone, and the etchant with its waters, each at 1 mol/L but for water, which is pure. Every method's barrier is along the path whose top is the lowest found by ωB97M-V, though it may start from a minimum beside that path, and every method's highest free energy is on that same path, which needn't be the lowest by the other methods. These calculations missed their check against measurements. ωB97M-V's barriers are 13 kJ/mol (17%) off on average for molecules in water, and order 49 of 53 clearly different pairs rightly, but its differences are about as far off as the measured ones are large. Against films' etch rates it's 27 kJ/mol (30%) off for Si, Ge and their compounds, and 44 (54%) too low for metals' oxides. It orders only 24 of 35 clear pairs of films rightly, and wrongly makes nitride faster than silica in dilute HF, and Ge slower than Si in H₂O₂.", "The etchant's parts start together, and the cost of bringing them together from a dilute bath is left out."], "members": [{"member": "SiF₃–NHSiH₃", "note": "Associative. Its zero leaves out the coming together of H₃PO₄ and H₃O⁺ from a dilute bath, whose free energy is +10 kJ/mol by ωB97M-V at 1 mol/L, from three waters round each.", "ωB97M-V": 53.8, "PBE0-D3(BJ)": 54.6, "r²SCAN-D4": 53.1, "LC-ωPBE-D3(BJ)": 59.1, "ωB97M-V in C-PCM": 71.5}, {"member": "SiF₃–N(SiH₃)₂", "note": "Associative. Its zero leaves out the coming together of H₃PO₄ and H₃O⁺ from a dilute bath, whose free energy is +10 kJ/mol by ωB97M-V at 1 mol/L, from three waters round each.", "ωB97M-V": 49.3, "PBE0-D3(BJ)": 48.7, "r²SCAN-D4": 46.6, "LC-ωPBE-D3(BJ)": 49.0, "ωB97M-V in C-PCM": 64.5}], "agreement": {"margin": 4.0, "all methods": {"on_each_member's_sign": {"agree": 2, "disagree": 0}, "on_each_pair's_order": {"agree": 1, "disagree": 0}}, "PBE0-D3(BJ) against ωB97M-V": {"on_each_member's_sign": {"agree": 2, "disagree": 0}, "on_each_pair's_order": {"agree": 1, "disagree": 0}, "mean_difference": 0.1, "mean_absolute_difference_as_percent_of_the_mean_size": 1.4, "mean_absolute_difference_in_changes_between_members_as_percent_of_their_mean_size": 31.1}, "r²SCAN-D4 against ωB97M-V": {"on_each_member's_sign": {"agree": 2, "disagree": 0}, "on_each_pair's_order": {"agree": 1, "disagree": 0}, "mean_difference": -1.7, "mean_absolute_difference_as_percent_of_the_mean_size": 3.3, "mean_absolute_difference_in_changes_between_members_as_percent_of_their_mean_size": 44.4}, "LC-ωPBE-D3(BJ) against ωB97M-V": {"on_each_member's_sign": {"agree": 2, "disagree": 0}, "on_each_pair's_order": {"agree": 1, "disagree": 0}, "mean_difference": 2.5, "mean_absolute_difference_as_percent_of_the_mean_size": 5.4, "mean_absolute_difference_in_changes_between_members_as_percent_of_their_mean_size": 124.4}, "ωB97M-V in C-PCM against ωB97M-V": {"on_each_member's_sign": {"agree": 2, "disagree": 0}, "on_each_pair's_order": {"agree": 1, "disagree": 0}, "mean_difference": 16.5, "mean_absolute_difference_as_percent_of_the_mean_size": 31.9, "mean_absolute_difference_in_changes_between_members_as_percent_of_their_mean_size": 55.6}}}, {"quantity": "the path's highest free energy above the separate reactants at 25 °C, in kJ/mol", "methods_and_checks": ["Each cluster is a free molecule, whose name gives the bond that breaks after a dash, or as atoms 1 and 2 of its SMILES, and one step's rate isn't a film's etch rate. The functionals' values are def2-TZVPD single points by PySCF 2.15.1, in SMD water unless another continuum is named, on B3LYP-D4's structures, which a learned potential proposed, and with B3LYP-D4's vibrations. Any CCSD(T) is Psi4 1.11's DLPNO, with MP2's correction to the basis limit and ωB97M-V's solvation. The separate reactants are the cluster alone, and the etchant with its waters, each at 1 mol/L but for water, which is pure. Every method's barrier is along the path whose top is the lowest found by ωB97M-V, though it may start from a minimum beside that path, and every method's highest free energy is on that same path, which needn't be the lowest by the other methods. These calculations missed their check against measurements. ωB97M-V's barriers are 13 kJ/mol (17%) off on average for molecules in water, and order 49 of 53 clearly different pairs rightly, but its differences are about as far off as the measured ones are large. Against films' etch rates it's 27 kJ/mol (30%) off for Si, Ge and their compounds, and 44 (54%) too low for metals' oxides. It orders only 24 of 35 clear pairs of films rightly, and wrongly makes nitride faster than silica in dilute HF, and Ge slower than Si in H₂O₂.", "The etchant's parts start together, and the cost of bringing them together from a dilute bath is left out."], "members": [{"member": "SiF₃–NHSiH₃", "ωB97M-V": 46.0, "PBE0-D3(BJ)": 42.3, "r²SCAN-D4": 40.0, "LC-ωPBE-D3(BJ)": 45.4, "ωB97M-V in C-PCM": 71.5}, {"member": "SiF₃–N(SiH₃)₂", "ωB97M-V": 49.3, "PBE0-D3(BJ)": 48.7, "r²SCAN-D4": 46.6, "LC-ωPBE-D3(BJ)": 49.0, "ωB97M-V in C-PCM": 64.5}], "agreement": {"margin": 4.0, "all methods": {"on_each_member's_sign": {"agree": 2, "disagree": 0}, "on_each_pair's_order": {"agree": 0, "disagree": 1}}, "PBE0-D3(BJ) against ωB97M-V": {"on_each_member's_sign": {"agree": 2, "disagree": 0}, "on_each_pair's_order": {"agree": 0, "disagree": 0, "too_close_to_tell": 1}, "mean_difference": -2.15, "mean_absolute_difference_as_percent_of_the_mean_size": 4.5, "mean_absolute_difference_in_changes_between_members_as_percent_of_their_mean_size": null}, "r²SCAN-D4 against ωB97M-V": {"on_each_member's_sign": {"agree": 2, "disagree": 0}, "on_each_pair's_order": {"agree": 0, "disagree": 0, "too_close_to_tell": 1}, "mean_difference": -4.35, "mean_absolute_difference_as_percent_of_the_mean_size": 9.1, "mean_absolute_difference_in_changes_between_members_as_percent_of_their_mean_size": null}, "LC-ωPBE-D3(BJ) against ωB97M-V": {"on_each_member's_sign": {"agree": 2, "disagree": 0}, "on_each_pair's_order": {"agree": 0, "disagree": 0, "too_close_to_tell": 1}, "mean_difference": -0.45, "mean_absolute_difference_as_percent_of_the_mean_size": 0.9, "mean_absolute_difference_in_changes_between_members_as_percent_of_their_mean_size": null}, "ωB97M-V in C-PCM against ωB97M-V": {"on_each_member's_sign": {"agree": 2, "disagree": 0}, "on_each_pair's_order": {"agree": 0, "disagree": 0, "too_close_to_tell": 1}, "mean_difference": 20.4, "mean_absolute_difference_as_percent_of_the_mean_size": 42.7, "mean_absolute_difference_in_changes_between_members_as_percent_of_their_mean_size": null}}}]}